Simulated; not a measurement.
{"formula": "Ba3GdScS6", "space_group": "R-3c", "property": "band gap", "method": {"name": "HSE06, without phonons or spin–orbit coupling", "program": "dft", "known_error": "In our tests on 150 semiconductors to which it gave 1 to 4 eV, HSE06 missed the measured gap by 0.3 eV on average, and was up to about 1 eV too narrow in ionic ones."}, "notes": ["The least direct gap is taken within one spin.", "HSE06's band edges were sought on its k-mesh, at points where the ground state's bands lie at or near their edges, and where its own levels pointed to a narrower gap. So a place that symmetry doesn't fix is usually taken from those bands, and is only rough.", "HSE06 with spin–orbit coupling isn't set up here for magnets.", "Coordinates of k are in the reciprocal axes of the conventional cell.", "The remaining notes are on the crystal's structure and ground state.", "r²SCAN+rVV10 can choose the wrong magnetic order, or give one to a crystal that really has none."], "caution": "The crystal's structure or ground state is in some doubt; see the notes after the results.", "structure": {"cell": {"a": 12.077, "c": 13.845}, "sites": [["Ba", "18e", 0.3763, 0, 0.25], ["Gd", "6a", 0, 0, 0.25], ["Sc", "6b", 0, 0, 0], ["S", "36f", 0.0241, 0.1803, 0.3856]], "relaxed_in": "r²SCAN+rVV10", "starting_structure": "a guess, made by putting other elements into another crystal's structure, and relaxing or resizing it with learned potentials"}, "values": {"band_gap_eV": 2.87, "gap_type": "indirect", "valence_top_at": "Γ", "conduction_bottom_at": "near k = (0.33, 0.33, 0)", "least_direct_gap_eV": 2.94, "least_direct_gap_at": "near k = (0.28, 0.28, 0)", "band_gap_with_spin_orbit_eV": null}, "ground_state": {"method": "r²SCAN+rVV10", "program": "dft", "energy_above_hull_meV_per_atom": 0, "band_gap_eV": 2.23, "magnetic_order": "ferromagnetic", "kind_of_order_is_decided_in_this_method": false}, "notes_on_the_results": {"notes": ["Both edges belong to the majority spin.", "The remaining notes are on the crystal's structure and ground state.", "The magnetic order is undecided, since the lowest states are too close to rank with confidence.", "The gap depends on the order: in r²SCAN+rVV10 and on the same k-points, another state, with opposed spins and no net moment, has a gap that is 0.12 eV wider."]}, "run_times": {"this_property": ["HSE06 single point with band energies (22 atoms, 3×3×3 k-mesh, bands at 4 k-points, spin-polarised): 3.7 min on 16 vCPUs (Intel Xeon)."]}}